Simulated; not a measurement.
{"material": "Pm-3m ThTe(100) on F-43m LiAlSi(110)", "family": "metals on semiconductors and insulators", "design": {"substrate": "LiAlSi", "film": "ThTe", "fit": 1}, "method": "One abrupt interface between two stoichiometric slabs in vacuum, at 0 K, with the film strained to the substrate. Indices are on the axes of each space group's standard setting. Each crystal was relaxed beforehand in r²SCAN+rVV10 in VASP. The learned potential PET-MAD ranked its faces and endings, and with D3 chose the arrangement, and but for magnetic metals and some other magnets set the film's thinning and inner displacements and each slab's far face, which DFT holds as they are. r²SCAN+rVV10 in our DFT code (PAW, 480 eV, dipole correction) relaxed up to 6 Å on each side of the interface, and the same atoms of each slab alone, for up to three pairs of endings. The values are those of the pair with the highest work of separation less the cost of its two cuts, which is the potential's less what the bare slabs gain in DFT. Band edges are those of the unstrained bulk crystals in HSE06, plus any spin–orbit shift from r²SCAN in VASP, lined up by the atoms' potentials in each slab's middle, and followed to the interface along any field there.", "check_against_measurements": {"summary": "The barriers were compared with published measurements on 249 pairs, whatever face was measured and with a pair's two barriers related by its measured gap, and were 0.45 eV off for electrons and 0.53 for holes (root mean square), with the largest misses on wide gaps. Their differences between two substrates under one metal beat predicting none, though for electrons only narrowly without the gaps of over 5 eV, but those between two metals on one substrate didn't: they were 0.44 eV off against 0.38, though 70% of those measured at 0.2 eV or more had the right sign. The works were compared with those of 62 pairs, mostly from liquid drops on ceramics or glass and then raised by 28% (the median by which the solid metals' calculated surface energies exceed their liquids' measured surface tensions), and were 0.76 J/m² too high on average, most of all on nitrides, SiC and diamond, and their differences were worse than predicting none (1.04 against 0.54 J/m²). The dipole is unchecked. Where two metals' barriers were calculated to differ by 0.65 eV or more, the measured difference was typically a third of that, so a ranking of metals is the calculation's, and may not hold in real contacts. The 25 electron barriers that were calculated at 0.6 eV or less, with 1.5 eV or more for holes, were 0.5 eV too low on average. About a fifth of the library was added after this comparison: most of its magnets, ordered alloys and semimetals, every crystal of over 24 atoms, and those with Pr, Nd or a noble gas. Eleven electron barriers with those metals, seven of them Cr's, were then 0.77 eV off, or 0.43 without Cr on BN, which was 2.2 eV too low. Three more were stopped unfinished.", "properties": {"electron barrier": {"bar": "missed, with an error in a change of substrate of 0.63 eV, against a bar of 0.40 and 1.31 for predicting no change", "least_change_taken_as_resolved": "0.65 eV"}, "hole barrier": {"bar": "missed, with an error in a change of substrate of 0.80 eV, against a bar of 0.40 and 1.71 for predicting no change", "least_change_taken_as_resolved": "0.8 eV"}}, "failed": {"a barrier's change between two metals on one substrate": "an error of 0.44 eV, against a bar of 0.40 and 0.38 for predicting no change", "work of separation": "an error in a change of 1.04 J/m², against a bar of 0.45 and 0.54 for predicting no change"}}, "known_limit": "Against measurements of liquid metals on crystals with a gap, this method's works of separation did worse than predicting no change. They are those of ideal, clean faces, and can be many times the measured ones, above all on diamond, SiC and nitrides. Our DFT code often warns that a k-mesh, which is shifted off Γ, lacks the crystal's symmetry. For 107 bulk crystals with that warning, the HSE06 gaps were within 0.1 eV of VASP's. Its effect on the slabs is untested.", "warnings": ["Nothing tests how far the two crystals would react in time, or whether this interface could be grown. Other faces, endings or oxygen contents can give very different values."], "caution": "Some of these results are doubtful; see the notes after them.", "substrate": {"formula": "LiAlSi", "space_group": "F-43m", "lattice_lengths_A": [5.909, 5.909, 5.909], "face": "(110)", "cells_in_the_ending": 1, "outer_planes_before_relaxing": "LiAlSi, LiAlSi at 2.1 Å", "on_the_relaxed_bare_face": "each element's outermost atom lies at a depth of 0.0 Å for Li, 0.3 Å for Si and 0.8 Å for Al", "hse06_gap_eV": 0.46, "r2scan_rvv10_gap_without_spin_orbit_coupling_eV": 0.27, "spin_orbit_coupling_included": false, "bare_ionisation_energy_eV": 4.06, "bare_electron_affinity_eV": 3.6}, "film": {"formula": "ThTe", "space_group": "Pm-3m", "lattice_lengths_A": [3.852, 3.852, 3.852], "face": "(100)", "cells_in_the_ending": 1, "outer_planes_before_relaxing": "Th, Te at 1.9 Å", "on_the_relaxed_bare_face": "each element's outermost atom lies at a depth of 0.0 Å for Th and 1.8 Å for Te", "note": "The lattice lengths are the unstrained crystal's, and the bare levels the strained film's.", "bare_work_function_eV": 3.98}, "fit": "10 cells of ThTe(100) on 6 of LiAlSi(110), with [03-1] along [001], in 148.1 Å² and 258 atoms; the film is strained by +2.9% and −3.0% in the plane and +0.2% along its normal", "values": {"electron_barrier_eV": -0.02, "hole_barrier_eV": 0.48, "work_of_separation_J_per_m2": 2.35, "shortest_distance_across_A": 2.91, "interface_dipole_eV": 0.4}, "standard_errors": {"electron_barrier_eV": 0.2, "hole_barrier_eV": 0.2, "interface_dipole_eV": 0.2}, "definitions": {"electron_barrier_eV": "The substrate's conduction edge less the Fermi level.", "hole_barrier_eV": "The Fermi level less the substrate's valence edge.", "work_of_separation_J_per_m2": "The energy to part the interface into two relaxed slabs, with the film still strained.", "shortest_distance_across_A": "The shortest distance between an atom of the substrate and one of the film.", "interface_dipole_eV": "How far joining raises the film's levels against the substrate's, from where a common vacuum level puts them.", "standard_errors": "Rough allowances for tied endings, a field in a slab, charge in r²SCAN's bands or a semimetal's gap on the k-mesh. They aren't statistical, and leave out the method's own error."}, "search": ["the learned potential PET-MAD, with D3's dispersion, relaxed 32 placings of 2 pairs of endings, and has a work of separation of 2.36 J/m² for this one", "LiAlSi ends, before relaxing and in one cell of its face, in LiAlSi, LiAlSi at 2.1 Å", "ThTe ends, before relaxing and in one cell of its face, in Th, Te at 1.9 Å"], "other_endings": [], "bonding": "shortest distance across 2.91 Å (Th–Si, the film's atom first); contacts within 1.17 times their covalent radii and 0.7 Å of both atoms' shortest: Th–Si 14.2 per nm² at 2.91–3.40 Å, Th–Al 12.2 per nm² at 2.96–3.56 Å, Th–Li 10.8 per nm² at 3.16–3.57 Å", "structure": {"cell_A": [[0.0, 11.818, 0.0], [-12.534, 0.0, 0.0], [0.0, 0.0, 48.0]], "symbols": "Li Al Si Li Al Si Li Al Si Li Al Si Li Al Si Li Al Si Li Al Si Li Al Si Li Al Si Li Al Si Li Al Si Li Al Si Li Al Si Li Al Si Li Al Si Li Al Si Li Al Si Li Al Si Li Al Si Li Al Si Li Al Si Li Al Si Li Al Si Li Al Si Li Al Si Li Al Si Li Al Si Li Al Si Li Al Si Li Al Si Li Al Si Li Al Si Li Al Si Li Al Si Li Al Si Li Al Si Li Al Si Li Al Si Li Al Si Li Al Si Li Al Si Li Al Si Li Al Si Li Al Si Li Al Si Li Al Si Li Al Si Li Al Si Li Al Si Li Al Si Li Al Si Li Al Si Li Al Si Li Al Si Li Al Si Li Al Si Li Al Si Li Al Si Li Al Si Li Al Si Li Al Si Li Al Si Li Al Si Li Al Si Li Al Si Li Al Si Te Th Te Th Te Th Te Th Te Th Te Th Te Th Te Th Te Th Te Th Te Th Te Th Te Th Te Th Te Th Te Th Te Th Te Th Te Th Te Th Te Th Te Th Te Th Te Th Te Th Te Th Te Th Te Th Te Th Te Th", "substrate_atoms": 198, "positions_from_the_learned_potential_A": [[-8.35, 0.16, 7.46], [-4.18, 3.34, 8.24], [-6.27, 4.47, 7.71], [-6.27, 2.92, 9.91], [-6.26, 5.86, 9.81], [-4.17, 1.43, 9.84], [-8.36, 0.01, 11.94], [-8.35, 2.97, 11.93], [-6.27, 4.44, 11.96], [-6.27, 2.95, 14.02], [-6.27, 0.0, 14.02], [-8.36, 1.48, 14.02], [-4.18, 5.91, 16.11], [-8.36, 2.95, 16.11], [-6.27, 4.43, 16.11], [-6.27, 2.95, 18.2], [-6.27, 0.0, 18.2], [-8.36, 1.48, 18.2], [-8.36, 0.0, 20.29], [-4.18, 2.95, 20.29], [-6.27, 4.43, 20.29], [-6.27, 2.95, 22.38], [-6.27, 5.91, 22.38], [-4.18, 1.48, 22.38], [-8.35, 0.06, 24.49], [-8.37, 2.92, 24.51], [-6.27, 4.41, 24.46], [-6.44, 3.1, 26.6], [-6.38, 11.72, 26.52], [-8.33, 1.47, 26.78], [-6.21, 1.01, 28.95], [-8.13, 3.09, 29.08], [-6.25, 4.7, 28.75], [-8.35, 6.07, 7.46], [-4.18, 9.25, 8.24], [-6.27, 10.38, 7.71], [-6.27, 8.83, 9.91], [-6.26, 11.77, 9.81], [-4.17, 7.34, 9.84], [-8.36, 5.91, 11.94], [-8.35, 8.87, 11.93], [-6.27, 10.35, 11.96], [-6.27, 8.86, 14.02], [-6.27, 5.91, 14.02], [-8.36, 7.39, 14.02], [-4.18, 11.82, 16.11], [-8.36, 8.86, 16.11], [-6.27, 10.34, 16.11], [-6.27, 8.86, 18.2], [-6.27, 5.91, 18.2], [-8.36, 7.39, 18.2], [-8.36, 5.91, 20.29], [-4.18, 8.86, 20.29], [-6.27, 10.34, 20.29], [-6.27, 8.86, 22.38], [-6.27, 11.82, 22.38], [-4.18, 7.39, 22.38], [-8.37, 5.85, 24.42], [-8.36, 8.86, 24.43], [-6.29, 10.33, 24.44], [-6.24, 8.87, 26.58], [-6.25, 5.95, 26.5], [-8.36, 7.36, 26.43], [-8.43, 5.86, 28.45], [-8.25, 8.61, 28.58], [-6.22, 10.2, 28.81], [-4.18, 0.16, 7.46], [-12.53, 3.34, 8.24], [-2.09, 4.47, 7.71], [-2.09, 2.92, 9.91], [-2.08, 5.86, 9.81], [-12.53, 1.43, 9.84], [-4.18, 0.01, 11.94], [-4.18, 2.97, 11.93], [-2.09, 4.44, 11.96], [-2.09, 2.95, 14.02], [-2.09, 0.0, 14.02], [-4.18, 1.48, 14.02], [-0.0, 5.91, 16.11], [-4.18, 2.95, 16.11], [-2.09, 4.43, 16.11], [-2.09, 2.95, 18.2], [-2.09, 0.0, 18.2], [-4.18, 1.48, 18.2], [-4.18, 0.0, 20.29], [-0.0, 2.95, 20.29], [-2.09, 4.43, 20.29], [-2.09, 2.95, 22.38], [-2.09, 5.91, 22.38], [-0.0, 1.48, 22.38], [-4.22, 11.8, 24.42], [-4.2, 2.94, 24.43], [-2.09, 4.41, 24.44], [-2.12, 3.03, 26.45], [-2.07, 0.09, 26.36], [-4.23, 1.44, 26.5], [-4.13, 11.04, 27.74], [-4.3, 3.19, 28.24], [-2.21, 4.52, 28.66], [-4.18, 6.07, 7.46], [-12.53, 9.25, 8.24], [-2.09, 10.38, 7.71], [-2.09, 8.83, 9.91], [-2.08, 11.77, 9.81], [-12.53, 7.34, 9.84], [-4.18, 5.91, 11.94], [-4.18, 8.87, 11.93], [-2.09, 10.35, 11.96], [-2.09, 8.86, 14.02], [-2.09, 5.91, 14.02], [-4.18, 7.39, 14.02], [-0.0, 11.82, 16.11], [-4.18, 8.86, 16.11], [-2.09, 10.34, 16.11], [-2.09, 8.86, 18.2], [-2.09, 5.91, 18.2], [-4.18, 7.39, 18.2], [-4.18, 5.91, 20.29], [-0.0, 8.86, 20.29], [-2.09, 10.34, 20.29], [-2.09, 8.86, 22.38], [-2.09, 11.82, 22.38], [-0.0, 7.39, 22.38], [-4.19, 5.87, 24.42], [-4.18, 8.87, 24.44], [-2.08, 10.34, 24.43], [-2.12, 8.92, 26.63], [-2.13, 5.92, 26.48], [-4.18, 7.4, 26.46], [-4.15, 6.01, 28.6], [-4.24, 8.59, 28.73], [-2.09, 10.16, 28.9], [-12.53, 0.16, 7.46], [-8.35, 3.34, 8.24], [-10.44, 4.47, 7.71], [-10.44, 2.92, 9.91], [-10.44, 5.86, 9.81], [-8.35, 1.43, 9.84], [-12.53, 0.01, 11.94], [-12.53, 2.97, 11.93], [-10.44, 4.44, 11.96], [-10.45, 2.95, 14.02], [-10.45, 0.0, 14.02], [0.0, 1.48, 14.02], [-8.36, 5.91, 16.11], [0.0, 2.95, 16.11], [-10.45, 4.43, 16.11], [-10.45, 2.95, 18.2], [-10.45, 0.0, 18.2], [0.0, 1.48, 18.2], [0.0, 0.0, 20.29], [-8.36, 2.95, 20.29], [-10.45, 4.43, 20.29], [-10.45, 2.95, 22.38], [-10.45, 5.91, 22.38], [-8.36, 1.48, 22.38], [-12.47, 0.03, 24.49], [-12.5, 2.93, 24.49], [-10.45, 4.41, 24.51], [-10.21, 3.19, 26.73], [-10.26, 11.73, 26.58], [-12.46, 1.49, 26.66], [-12.51, 11.06, 27.75], [-0.01, 3.43, 28.23], [-10.54, 4.64, 29.03], [-12.53, 6.07, 7.46], [-8.35, 9.25, 8.24], [-10.44, 10.38, 7.71], [-10.44, 8.83, 9.91], [-10.44, 11.77, 9.81], [-8.35, 7.34, 9.84], [-12.53, 5.91, 11.94], [-12.53, 8.87, 11.93], [-10.44, 10.35, 11.96], [-10.45, 8.86, 14.02], [-10.45, 5.91, 14.02], [0.0, 7.39, 14.02], [-8.36, 11.82, 16.11], [0.0, 8.86, 16.11], [-10.45, 10.34, 16.11], [-10.45, 8.86, 18.2], [-10.45, 5.91, 18.2], [0.0, 7.39, 18.2], [0.0, 5.91, 20.29], [-8.36, 8.86, 20.29], [-10.45, 10.34, 20.29], [-10.45, 8.86, 22.38], [-10.45, 11.82, 22.38], [-8.36, 7.39, 22.38], [-12.53, 5.87, 24.42], [-12.53, 8.87, 24.44], [-10.42, 10.35, 24.47], [-10.46, 8.83, 26.6], [-10.52, 5.92, 26.63], [-0.05, 7.39, 26.45], [-0.23, 6.07, 28.57], [-0.06, 8.62, 28.64], [-10.31, 10.15, 28.81], [-1.26, 10.15, 40.54], [-3.77, 11.33, 38.82], [-1.26, 10.15, 36.77], [-3.87, 11.39, 34.88], [-1.6, 10.04, 33.17], [-4.06, 10.92, 31.03], [-10.04, 11.33, 40.54], [-0.01, 0.69, 38.82], [-10.03, 11.34, 36.77], [-0.09, 0.69, 34.81], [-10.17, 11.43, 33.16], [-2.06, 1.37, 29.23], [-6.28, 0.7, 40.54], [-8.78, 1.88, 38.82], [-6.27, 0.7, 36.77], [-8.67, 1.95, 34.79], [-6.25, 0.71, 32.86], [-10.59, 1.37, 29.39], [-0.01, 6.61, 40.54], [-2.52, 7.79, 38.82], [-0.01, 6.61, 36.77], [-2.52, 7.69, 34.94], [-12.48, 6.64, 33.06], [-2.15, 7.7, 30.92], [-8.78, 7.79, 40.54], [-11.29, 8.97, 38.82], [-8.78, 7.79, 36.77], [-11.27, 8.98, 34.82], [-8.65, 7.92, 33.01], [-12.34, 10.78, 30.87], [-5.02, 8.97, 40.54], [-7.53, 10.15, 38.82], [-5.02, 8.97, 36.77], [-7.54, 10.22, 34.88], [-5.02, 8.86, 33.13], [-8.19, 10.48, 31.02], [-11.29, 3.06, 40.54], [-1.26, 4.24, 38.82], [-11.29, 3.06, 36.77], [-1.17, 4.19, 34.87], [-11.06, 2.95, 32.96], [-0.65, 4.21, 31.17], [-7.53, 4.24, 40.54], [-10.04, 5.42, 38.82], [-7.53, 4.25, 36.77], [-9.98, 5.44, 34.74], [-7.45, 4.43, 32.79], [-10.55, 7.37, 30.61], [-3.77, 5.42, 40.54], [-6.28, 6.6, 38.82], [-3.77, 5.43, 36.77], [-6.31, 6.6, 34.88], [-3.51, 5.41, 32.83], [-6.34, 7.12, 30.83], [-2.52, 1.88, 40.54], [-5.02, 3.06, 38.82], [-2.51, 1.88, 36.77], [-5.01, 3.12, 34.82], [-2.42, 1.74, 32.54], [-5.0, 3.2, 31.17]], "relaxed_positions_A": [[-8.35, 0.16, 7.46], [-4.18, 3.34, 8.24], [-6.27, 4.47, 7.71], [-6.27, 2.92, 9.91], [-6.26, 5.86, 9.81], [-4.17, 1.43, 9.84], [-8.36, 0.01, 11.94], [-8.35, 2.97, 11.93], [-6.27, 4.44, 11.96], [-6.27, 2.95, 14.02], [-6.27, 0.0, 14.02], [-8.36, 1.48, 14.02], [-4.18, 5.91, 16.11], [-8.36, 2.95, 16.11], [-6.27, 4.43, 16.11], [-6.27, 2.95, 18.2], [-6.27, 0.0, 18.2], [-8.36, 1.48, 18.2], [-8.36, 0.0, 20.29], [-4.18, 2.95, 20.29], [-6.27, 4.43, 20.29], [-6.27, 2.95, 22.38], [-6.27, 5.91, 22.38], [-4.18, 1.48, 22.38], [-8.34, 0.06, 24.49], [-8.36, 2.92, 24.54], [-6.27, 4.42, 24.48], [-6.37, 3.09, 26.61], [-6.38, 11.7, 26.56], [-8.32, 1.47, 26.81], [-6.09, 1.0, 28.91], [-8.09, 3.02, 29.06], [-6.25, 4.72, 28.83], [-8.35, 6.07, 7.46], [-4.18, 9.25, 8.24], [-6.27, 10.38, 7.71], [-6.27, 8.83, 9.91], [-6.26, 11.77, 9.81], [-4.17, 7.34, 9.84], [-8.36, 5.91, 11.94], [-8.35, 8.87, 11.93], [-6.27, 10.35, 11.96], [-6.27, 8.86, 14.02], [-6.27, 5.91, 14.02], [-8.36, 7.39, 14.02], [-4.18, 11.82, 16.11], [-8.36, 8.86, 16.11], [-6.27, 10.34, 16.11], [-6.27, 8.86, 18.2], [-6.27, 5.91, 18.2], [-8.36, 7.39, 18.2], [-8.36, 5.91, 20.29], [-4.18, 8.86, 20.29], [-6.27, 10.34, 20.29], [-6.27, 8.86, 22.38], [-6.27, 11.82, 22.38], [-4.18, 7.39, 22.38], [-8.36, 5.88, 24.44], [-8.36, 8.84, 24.45], [-6.29, 10.32, 24.46], [-6.25, 8.87, 26.6], [-6.25, 5.94, 26.55], [-8.35, 7.36, 26.5], [-8.42, 5.83, 28.47], [-8.21, 8.57, 28.68], [-6.21, 10.21, 28.86], [-4.18, 0.16, 7.46], [-12.53, 3.34, 8.24], [-2.09, 4.47, 7.71], [-2.09, 2.92, 9.91], [-2.08, 5.86, 9.81], [-12.53, 1.43, 9.84], [-4.18, 0.01, 11.94], [-4.18, 2.97, 11.93], [-2.09, 4.44, 11.96], [-2.09, 2.95, 14.02], [-2.09, 0.0, 14.02], [-4.18, 1.48, 14.02], [0.0, 5.91, 16.11], [-4.18, 2.95, 16.11], [-2.09, 4.43, 16.11], [-2.09, 2.95, 18.2], [-2.09, 0.0, 18.2], [-4.18, 1.48, 18.2], [-4.18, 0.0, 20.29], [0.0, 2.95, 20.29], [-2.09, 4.43, 20.29], [-2.09, 2.95, 22.38], [-2.09, 5.91, 22.38], [0.0, 1.48, 22.38], [-4.21, 11.82, 24.45], [-4.19, 2.94, 24.46], [-2.08, 4.42, 24.45], [-2.13, 3.05, 26.48], [-2.08, 0.05, 26.42], [-4.22, 1.45, 26.59], [-4.12, 11.03, 27.79], [-4.28, 3.21, 28.38], [-2.18, 4.56, 28.68], [-4.18, 6.07, 7.46], [-12.53, 9.25, 8.24], [-2.09, 10.38, 7.71], [-2.09, 8.83, 9.91], [-2.08, 11.77, 9.81], [-12.53, 7.34, 9.84], [-4.18, 5.91, 11.94], [-4.18, 8.87, 11.93], [-2.09, 10.35, 11.96], [-2.09, 8.86, 14.02], [-2.09, 5.91, 14.02], [-4.18, 7.39, 14.02], [0.0, 11.82, 16.11], [-4.18, 8.86, 16.11], [-2.09, 10.34, 16.11], [-2.09, 8.86, 18.2], [-2.09, 5.91, 18.2], [-4.18, 7.39, 18.2], [-4.18, 5.91, 20.29], [0.0, 8.86, 20.29], [-2.09, 10.34, 20.29], [-2.09, 8.86, 22.38], [-2.09, 11.82, 22.38], [0.0, 7.39, 22.38], [-4.19, 5.89, 24.45], [-4.18, 8.87, 24.46], [-2.08, 10.35, 24.45], [-2.12, 8.93, 26.66], [-2.11, 5.93, 26.5], [-4.17, 7.42, 26.51], [-4.15, 6.01, 28.56], [-4.23, 8.58, 28.82], [-2.07, 10.16, 29.02], [-12.53, 0.16, 7.46], [-8.35, 3.34, 8.24], [-10.44, 4.47, 7.71], [-10.44, 2.92, 9.91], [-10.44, 5.86, 9.81], [-8.35, 1.43, 9.84], [-12.53, 0.01, 11.94], [-12.53, 2.97, 11.93], [-10.44, 4.44, 11.96], [-10.45, 2.95, 14.02], [-10.45, 0.0, 14.02], [0.0, 1.48, 14.02], [-8.36, 5.91, 16.11], [0.0, 2.95, 16.11], [-10.45, 4.43, 16.11], [-10.45, 2.95, 18.2], [-10.45, 0.0, 18.2], [0.0, 1.48, 18.2], [0.0, 0.0, 20.29], [-8.36, 2.95, 20.29], [-10.45, 4.43, 20.29], [-10.45, 2.95, 22.38], [-10.45, 5.91, 22.38], [-8.36, 1.48, 22.38], [-12.48, 0.04, 24.49], [-12.5, 2.93, 24.51], [-10.44, 4.43, 24.52], [-10.22, 3.19, 26.72], [-10.21, 11.67, 26.63], [-12.45, 1.49, 26.71], [-12.49, 11.05, 27.78], [-0.0, 3.4, 28.25], [-10.55, 4.65, 29.09], [-12.53, 6.07, 7.46], [-8.35, 9.25, 8.24], [-10.44, 10.38, 7.71], [-10.44, 8.83, 9.91], [-10.44, 11.77, 9.81], [-8.35, 7.34, 9.84], [-12.53, 5.91, 11.94], [-12.53, 8.87, 11.93], [-10.44, 10.35, 11.96], [-10.45, 8.86, 14.02], [-10.45, 5.91, 14.02], [0.0, 7.39, 14.02], [-8.36, 11.82, 16.11], [0.0, 8.86, 16.11], [-10.45, 10.34, 16.11], [-10.45, 8.86, 18.2], [-10.45, 5.91, 18.2], [0.0, 7.39, 18.2], [0.0, 5.91, 20.29], [-8.36, 8.86, 20.29], [-10.45, 10.34, 20.29], [-10.45, 8.86, 22.38], [-10.45, 11.82, 22.38], [-8.36, 7.39, 22.38], [-12.52, 5.9, 24.44], [-12.52, 8.89, 24.45], [-10.42, 10.34, 24.49], [-10.43, 8.82, 26.62], [-10.51, 5.93, 26.66], [-0.03, 7.43, 26.47], [-0.2, 6.05, 28.52], [-0.07, 8.61, 28.69], [-10.3, 10.13, 28.9], [-1.35, 10.13, 40.64], [-3.85, 11.31, 38.91], [-1.34, 10.14, 36.86], [-3.9, 11.34, 34.95], [-1.59, 10.05, 33.26], [-4.06, 10.94, 31.1], [-10.12, 11.32, 40.64], [-0.09, 0.68, 38.91], [-10.12, 11.32, 36.86], [-0.11, 0.67, 34.91], [-10.19, 11.38, 33.25], [-2.09, 1.38, 29.23], [-6.36, 0.68, 40.64], [-8.87, 1.86, 38.91], [-6.36, 0.68, 36.86], [-8.83, 1.91, 34.93], [-6.34, 0.65, 33.03], [-10.53, 1.36, 29.34], [-0.09, 6.59, 40.64], [-2.6, 7.77, 38.91], [-0.09, 6.59, 36.86], [-2.61, 7.7, 34.97], [-12.57, 6.6, 33.16], [-2.13, 7.7, 30.96], [-8.87, 7.77, 40.64], [-11.38, 8.95, 38.91], [-8.86, 7.77, 36.86], [-11.38, 8.96, 34.92], [-8.75, 7.87, 33.11], [-12.31, 10.73, 30.92], [-5.11, 8.95, 40.64], [-7.61, 10.13, 38.91], [-5.1, 8.96, 36.86], [-7.62, 10.19, 34.97], [-5.14, 8.91, 33.2], [-8.18, 10.46, 31.07], [-11.38, 3.04, 40.64], [-1.35, 4.22, 38.91], [-11.37, 3.05, 36.86], [-1.29, 4.16, 34.87], [-11.19, 2.96, 33.13], [-0.56, 4.2, 31.12], [-7.62, 4.23, 40.64], [-10.12, 5.4, 38.91], [-7.61, 4.23, 36.86], [-10.09, 5.42, 34.88], [-7.58, 4.34, 32.97], [-10.62, 7.37, 30.66], [-3.85, 5.41, 40.64], [-6.36, 6.59, 38.91], [-3.85, 5.41, 36.86], [-6.35, 6.59, 34.9], [-3.8, 5.45, 32.83], [-6.37, 6.93, 31.02], [-2.6, 1.86, 40.64], [-5.11, 3.04, 38.91], [-2.6, 1.87, 36.86], [-5.09, 3.08, 34.92], [-2.59, 1.82, 32.69], [-5.27, 3.05, 31.24]], "largest_force_eV_per_A": 0.058}, "notes_on_the_results": {"warnings": ["The Fermi level has reached r²SCAN's own conduction band, whose carriers hold it back, so the barriers are less sure. The edges are read just behind the relaxed atoms.", "A negative barrier's size isn't reliable, since the edges were corrected after the charge had settled, and the k-mesh misses the band's extremum. It means that there is little or no barrier, and that the other is about the gap.", "The joined cell has rearranged, moving an atom of Li in LiAlSi by 2.5 Å and an atom of Th in ThTe by 2.8 Å, and another search could end elsewhere."]}, "run_times": ["structure search with the learned potential PET-MAD and D3 (258 atoms): 689 s on 16 vCPUs (AMD EPYC).", "r²SCAN+rVV10 potentials and edges of a bulk crystal in our DFT code (3 atoms): 9 s on 16 vCPUs (Intel Xeon).", "HSE06 band edges of a bulk crystal in our DFT code (3 atoms): 5 s on 16 vCPUs (AMD EPYC).", "r²SCAN+rVV10 relaxation of a slab in our DFT code, 2 runs (198 to 258 atoms): 125 to 1,366 s each on 16 vCPUs (AMD EPYC).", "r²SCAN+rVV10 single point of a slab in our DFT code (258 atoms): 793 s on 60 vCPUs (Intel Xeon).", "r²SCAN+rVV10 single point of a slab in our DFT code (198 atoms): 259 s on 16 vCPUs (AMD EPYC).", "r²SCAN+rVV10 relaxation of a slab in our DFT code (60 atoms): 288 s on 16 vCPUs (AMD EPYC).", "r²SCAN+rVV10 single point of a slab in our DFT code (60 atoms): 700 s on 16 vCPUs (Intel Xeon)."]}